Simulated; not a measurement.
{"formula": "Ag2PdF4", "space_group": "P2_1/c", "property": "elastic stiffness", "method": {"name": "r²SCAN, from the stresses under strains of about 1% with the atoms relaxed, at 0 K", "program": "dft", "known_error": "In our tests of r²SCAN on semiconductors and insulators without moments, the bulk modulus was typically 6% from the measured one (167 crystals), and the shear modulus 4%, mostly too high (57)."}, "notes": ["The constants are the independent ones, in Voigt's notation, with x along a and y in the plane of a and b.", "The first three moduli are a polycrystal's, as Hill's means of Reuss's and Voigt's bounds, and they give the sound speeds and the Debye temperature. The hydrostatic bulk modulus is a single crystal's, in the limit of zero pressure. The minimum conductivity is Cahill's estimate of what vibrations alone would carry in the same solid fully disordered, at high temperature, and isn't the crystal's.", "An elastically stable crystal can still have unstable vibrations.", "The remaining notes are on the crystal's structure and ground state.", "r²SCAN puts Cu's and Ag's filled d levels too high, so such a compound's gap is typically 1 to 2 eV too narrow, and can close."], "caution": "Some of these results are doubtful; see the notes after them.", "structure": {"cell": {"a": 3.824, "b": 8.827, "c": 5.962, "beta": 95.3}, "sites": [["Ag", "4e", 0.3219, 0.1667, 0.6586], ["Pd", "2a", 0, 0, 0], ["F", "4e", 0.2007, 0.706, 0.5221], ["F", "4e", 0.2775, 0.0505, 0.2858]], "relaxed_in": "r²SCAN", "starting_structure": "a guess, made by putting other elements into another crystal's structure, and relaxing or resizing it with learned potentials"}, "values": {"bulk_modulus_GPa": 57.6, "shear_modulus_GPa": 10.4, "young_modulus_GPa": 29.5, "poisson_ratio": 0.41, "elastically_stable": true, "elastic_constants_GPa": {"C11": 57.9, "C12": 50.2, "C13": 59.6, "C22": 68.0, "C23": 58.7, "C33": 84.5, "C44": 17.9, "C55": 14.0, "C66": 16.0, "C15": 5.1, "C25": 0.5, "C35": 11.7, "C46": 4.1}, "density_g_per_cm3": 6.6, "hydrostatic_bulk_modulus_GPa": 54.4, "bulk_modulus_bounds_GPa": [54.4, 60.8], "shear_modulus_bounds_GPa": [8.5, 12.4], "universal_anisotropy_index": 2.4, "bulk_over_shear_modulus": 5.53, "young_moduli_along_x_y_z_GPa": [13.0, 19.4, 16.7], "linear_compressibilities_along_x_y_z_per_TPa": [14.8, 5.25, -1.7], "longitudinal_sound_speed_km_per_s": 3.29, "transverse_sound_speed_km_per_s": 1.26, "mean_sound_speed_km_per_s": 1.42, "debye_temperature_K": 175, "minimum_lattice_thermal_conductivity_W_per_m_K": 0.55}, "ground_state": {"method": "r²SCAN", "program": "dft", "energy_above_hull_meV_per_atom": 0, "magnetic_order": "none"}, "notes_on_the_results": {"notes": ["The crystal is so anisotropic that its polycrystal's shear modulus, and what follows from that, is only a rough guide.", "The remaining notes are on the crystal's structure and ground state.", "The crystal's relaxation began in space group P-1 with 14 atoms in the primitive cell, and ended within 0.03 Å of the higher symmetry of space group P2_1/c.", "Learned potentials relaxed some other structures of this formula and put them higher, and DFT didn't calculate them, so one may still be lower."]}, "run_times": {"this_property": ["r²SCAN relaxation in a fixed cell for the elastic constants, 9 runs (14 atoms, 108 k-points): from 5 s (1 step) to 23 s (4 steps) on 16 vCPUs, summing to 1.8 min."]}}